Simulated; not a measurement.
{"formula": "Ba3CaIrO6", "space_group": "R-3c", "property": "infrared spectrum", "method": {"name": "PBEsol+U (U = 2.5 eV on Ir), from the harmonic vibrations at Γ and the Born charges", "program": "dft", "known_error": "In our tests of r²SCAN on 200 measured infrared and Raman lines of 41 crystals, half of the frequencies were within 1.6% and nine in ten within 7%, soft ones worst, but no intensity was compared with a measurement; none of those tests was on a magnet or was in PBEsol+U."}, "notes": ["By symmetry, the optical modes are 4A1g + 10Eg, seen in Raman spectra alone; 6A2u + 11Eu, seen in infrared spectra alone; and 5A1u + 6A2g, seen in neither.", "Only a few kinds of bond are examined in naming a mode's motion, so it may also stretch others.", "The magnetic order has less symmetry than the atoms, and the modes are averaged over its domains, so any splitting that it causes is left out.", "The lines are at their harmonic, transverse frequencies. Stability away from Γ wasn't calculated. Intensities are areas, averaged over directions and for a mole of the formula as it's written. A relative one has the largest as 100, and is null where symmetry forbids the line. Brackets give the direction of the field that is absorbed. Only the main shares of the kinetic energy are given.", "The values leave out spin–orbit coupling.", "The remaining notes are on the crystal's structure and ground state.", "The magnetic orders were compared without spin–orbit coupling, which is strong on Ir, and can change which is lowest.", "r²SCAN can choose the wrong magnetic order, or give one to a crystal that really has none."], "caution": "Some of these results are doubtful; see the notes after them.", "values": {"infrared_active_lines": 17, "strongest_line_cm-1": 492, "its_intensity_km_per_mol": 1561, "total_intensity_km_per_mol": 7607, "highest_polar_longitudinal_frequency_cm-1": 564, "lines": [{"frequency_cm-1": 86, "symmetry": "Eg", "relative_intensity": null, "raman_active": true, "kinetic_energy": "Ba 98%"}, {"frequency_cm-1": 89, "symmetry": "A2g", "relative_intensity": null, "raman_active": false, "kinetic_energy": "Ba 99%"}, {"frequency_cm-1": 89, "symmetry": "Eu (⊥ c)", "relative_intensity": 0, "raman_active": false, "kinetic_energy": "Ba 98%"}, {"frequency_cm-1": 89, "symmetry": "A1g", "relative_intensity": null, "raman_active": true, "kinetic_energy": "Ba 100%"}, {"frequency_cm-1": 91, "symmetry": "A2u (∥ c)", "relative_intensity": 0, "raman_active": false, "kinetic_energy": "Ba 93%"}, {"frequency_cm-1": 106, "symmetry": "Eg", "relative_intensity": null, "raman_active": true, "kinetic_energy": "Ba 86%"}, {"frequency_cm-1": 108, "symmetry": "A2u (∥ c)", "relative_intensity": 11, "raman_active": false, "kinetic_energy": "Ba 49%, Ir 34%"}, {"frequency_cm-1": 112, "symmetry": "Eu (⊥ c)", "relative_intensity": 1, "raman_active": false, "kinetic_energy": "Ir 54%, Ba 34%", "motion": "shifts IrO₆ groups"}, {"frequency_cm-1": 120, "symmetry": "A2g", "relative_intensity": null, "raman_active": false, "kinetic_energy": "Ba 91%"}, {"frequency_cm-1": 124, "symmetry": "A1u", "relative_intensity": null, "raman_active": false, "kinetic_energy": "Ba 88%"}, {"frequency_cm-1": 126, "symmetry": "Eg", "relative_intensity": null, "raman_active": true, "kinetic_energy": "Ba 90%"}, {"frequency_cm-1": 128, "symmetry": "Eu (⊥ c)", "relative_intensity": 33, "raman_active": false, "kinetic_energy": "Ir 51%, Ba 36%", "motion": "shifts IrO₆ groups"}, {"frequency_cm-1": 146, "symmetry": "Eu (⊥ c)", "relative_intensity": 23, "raman_active": false, "kinetic_energy": "Ba 70%, Ir 21%"}, {"frequency_cm-1": 155, "symmetry": "A1u", "relative_intensity": null, "raman_active": false, "kinetic_energy": "Ir 73%", "motion": "shifts IrO₆ groups"}, {"frequency_cm-1": 183, "symmetry": "A2g", "relative_intensity": null, "raman_active": false, "kinetic_energy": "O 99%", "motion": "turns IrO₆ groups"}, {"frequency_cm-1": 187, "symmetry": "Eg", "relative_intensity": null, "raman_active": true, "kinetic_energy": "O 41%, Ca 34%, Ba 25%"}, {"frequency_cm-1": 198, "symmetry": "A1g", "relative_intensity": null, "raman_active": true, "kinetic_energy": "O 100%", "motion": "turns IrO₆ groups"}, {"frequency_cm-1": 219, "symmetry": "Eu (⊥ c)", "relative_intensity": 2, "raman_active": false, "kinetic_energy": "Ca 81%"}, {"frequency_cm-1": 242, "symmetry": "A2g", "relative_intensity": null, "raman_active": false, "kinetic_energy": "Ca 58%, O 33%"}, {"frequency_cm-1": 242, "symmetry": "Eg", "relative_intensity": null, "raman_active": true, "kinetic_energy": "O 94%", "motion": "turns IrO₆ groups"}, {"frequency_cm-1": 250, "symmetry": "A2u (∥ c)", "relative_intensity": 0, "raman_active": false, "kinetic_energy": "O 99%", "motion": "bends IrO₆ groups"}, {"frequency_cm-1": 272, "symmetry": "A1u", "relative_intensity": null, "raman_active": false, "kinetic_energy": "O 100%", "motion": "bends IrO₆ groups"}, {"frequency_cm-1": 279, "symmetry": "A2u (∥ c)", "relative_intensity": 30, "raman_active": false, "kinetic_energy": "Ca 75%"}, {"frequency_cm-1": 283, "symmetry": "Eg", "relative_intensity": null, "raman_active": true, "kinetic_energy": "O 70%, Ca 29%"}, {"frequency_cm-1": 306, "symmetry": "Eu (⊥ c)", "relative_intensity": 29, "raman_active": false, "kinetic_energy": "O 88%", "motion": "bends IrO₆ groups"}, {"frequency_cm-1": 324, "symmetry": "Eg", "relative_intensity": null, "raman_active": true, "kinetic_energy": "O 88%", "motion": "bends IrO₆ groups"}, {"frequency_cm-1": 331, "symmetry": "Eu (⊥ c)", "relative_intensity": 16, "raman_active": false, "kinetic_energy": "O 93%", "motion": "bends IrO₆ groups"}, {"frequency_cm-1": 345, "symmetry": "Eg", "relative_intensity": null, "raman_active": true, "kinetic_energy": "O 98%", "motion": "bends IrO₆ groups"}, {"frequency_cm-1": 353, "symmetry": "Eu (⊥ c)", "relative_intensity": 0, "raman_active": false, "kinetic_energy": "O 99%", "motion": "bends IrO₆ groups"}, {"frequency_cm-1": 372, "symmetry": "A2g", "relative_intensity": null, "raman_active": false, "kinetic_energy": "O 65%, Ca 35%", "motion": "bends IrO₆ groups"}, {"frequency_cm-1": 382, "symmetry": "A2u (∥ c)", "relative_intensity": 95, "raman_active": false, "kinetic_energy": "O 81%", "motion": "bends IrO₆ groups"}, {"frequency_cm-1": 382, "symmetry": "Eu (⊥ c)", "relative_intensity": 23, "raman_active": false, "kinetic_energy": "O 91%", "motion": "bends IrO₆ groups"}, {"frequency_cm-1": 411, "symmetry": "A1g", "relative_intensity": null, "raman_active": true, "kinetic_energy": "O 100%", "motion": "bends IrO₆ groups"}, {"frequency_cm-1": 448, "symmetry": "A1u", "relative_intensity": null, "raman_active": false, "kinetic_energy": "O 90%", "motion": "bends IrO₆ groups"}, {"frequency_cm-1": 452, "symmetry": "Eu (⊥ c)", "relative_intensity": 75, "raman_active": false, "kinetic_energy": "O 86%", "motion": "stretches Ir–O antisymmetrically"}, {"frequency_cm-1": 457, "symmetry": "A2u (∥ c)", "relative_intensity": 49, "raman_active": false, "kinetic_energy": "O 86%", "motion": "stretches Ir–O antisymmetrically"}, {"frequency_cm-1": 486, "symmetry": "A1u", "relative_intensity": null, "raman_active": false, "kinetic_energy": "O 94%", "motion": "stretches Ir–O antisymmetrically"}, {"frequency_cm-1": 491, "symmetry": "Eg", "relative_intensity": null, "raman_active": true, "kinetic_energy": "O 100%", "motion": "stretches Ir–O antisymmetrically"}, {"frequency_cm-1": 492, "symmetry": "Eu (⊥ c)", "relative_intensity": 100, "raman_active": false, "kinetic_energy": "O 89%", "motion": "stretches Ir–O antisymmetrically"}, {"frequency_cm-1": 511, "symmetry": "Eg", "relative_intensity": null, "raman_active": true, "kinetic_energy": "O 99%", "motion": "stretches Ir–O antisymmetrically"}, {"frequency_cm-1": 551, "symmetry": "A2g", "relative_intensity": null, "raman_active": false, "kinetic_energy": "O 100%", "motion": "stretches Ir–O symmetrically"}, {"frequency_cm-1": 578, "symmetry": "A1g", "relative_intensity": null, "raman_active": true, "kinetic_energy": "O 100%", "motion": "stretches Ir–O symmetrically"}]}, "structure": {"cell": {"a": 10.253, "c": 11.741}, "sites": [["Ba", "18e", 0.3623, 0, 0.25], ["Ca", "6a", 0, 0, 0.25], ["Ir", "6b", 0, 0, 0], ["O", "36f", 0.0183, 0.168, 0.3939]], "relaxed_in": "r²SCAN", "starting_structure": "a guess, made by putting other elements into another crystal's structure, and relaxing or resizing it with learned potentials"}, "ground_state": {"method": "r²SCAN", "program": "dft", "energy_above_hull_meV_per_atom": 0, "magnetic_order": "ferromagnetic", "kind_of_order_is_decided_in_this_method": false}, "notes_on_the_results": {"notes": ["Those differ slightly, which adds to the error of any difference between the runs, and can by itself fail a check.", "In r²SCAN the gap is under 0.3 eV, so the crystal was relaxed again in PBEsol+U, with a U of 2.5 eV on Ir. These results are for that crystal, and the structure that is given is the one from which it began. The new cell is 2.7% smaller, and its gap on the k-mesh is 0.36 eV.", "The second strongest line, at 382 cm⁻¹, is 95% as strong as the strongest, so a small error could make them change places.", "The Born charges, as means over directions and each element's atoms, are 2.92 for Ba, 2.30 for Ca, 2.70 for Ir and −2.30 for O. A line's dipole needn't follow from the mean Born charges, since their principal values run from 2.30 to 3.52 for Ba, from 1.50 to 3.91 for Ca and from −3.40 to −1.71 for O.", "The remaining notes are on the crystal's structure and ground state.", "The magnetic order is undecided, since the lowest states are too close to rank with confidence.", "A distortion to a lower symmetry strains the crystal by up to 0.7% and shifts atoms by up to 0.04 Å, which is averaged out in the structure that is given.", "Without a U, the gap in r²SCAN of a compound with moments on an open d shell can be several times too narrow."]}, "run_times": {"this_property": ["PBEsol+U single point, 9 runs (22 atoms, spin-polarised): from 13 s (16 k-points, light settings) to 41 s (32 k-points) on 4 vCPUs (AMD EPYC), summing to 3.7 min.", "PBEsol+U single point (22 atoms, 128 k-points, spin-polarised): 20 s on 16 vCPUs (AMD EPYC).", "PBEsol+U search for the lowest filling of the orbitals, 2 runs (22 atoms, 8 k-points, spin-polarised, light settings): 15 s to 2.2 min each on 4 vCPUs (AMD EPYC).", "PBEsol+U relaxation, 2 runs (22 atoms, spin-polarised): 21 s (120 k-points, 2 steps) and 28 s (48 k-points, 8 steps) on 16 vCPUs (AMD EPYC).", "PBEsol+U single point (22 atoms, 16 k-points, spin-polarised, light settings): 30 s on 4 vCPUs (AMD EPYC).", "PBEsol+U single point with band energies, 2 runs (22 atoms, 120 k-points, spin-polarised): 18 s (bands at 15 k-points) and 32 s (bands at 130 k-points) on 16 vCPUs (AMD EPYC).", "PBEsol+U DFPT Γ-point phonons, permittivity and Born charges with their ground state (22 atoms, 120 k-points, further k-points of its own for the field's response, spin-polarised): 7.5 min on 16 vCPUs (AMD EPYC).", "Together these used 3.0 vCPU-hours."]}}